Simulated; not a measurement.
{"property": "nucleation of a metal on a surface: a small cluster, flat against heaped", "metal": "Al", "atoms": 2, "substrate": "α-cristobalite SiO₂(101) with 2.4 OSiMe₃ and 2.4 OH per nm²", "series": ["Al clusters on α-cristobalite SiO₂(101) with 2.4 OSiMe₃ and 2.4 OH per nm², by the number of atoms", "Clusters of 2 atoms on α-cristobalite SiO₂(101) with 2.4 OSiMe₃ and 2.4 OH per nm², by the metal", "Clusters of 2 Al atoms, by the substrate"], "slab": "The slab was cut from the bulk crystal, with two sheets of tetrahedra. Its lowest layers are held at the bulk's places, and their cut bonds are capped with H. Its top was annealed with the learned potential PET-MAD-S 1.6, and r²SCAN+rVV10 then chose among several forms. SiMe₃ took the place of H in half of the silanols. Its cell has 160 atoms. The groups are crowded, and this is one of several ways to place them.", "method": "Plane-wave PAW DFT, with a dipole correction, a 2×2 k-mesh and 0.03 eV of Gaussian smearing, from which the energies are extrapolated to none. r²SCAN+rVV10 (cutoff 570 eV) chose the structures. PBEsol (510 eV) and rev-vdW-DF2 (510 eV) relaxed those again wherever they give a value, with no wider search. All are on r²SCAN+rVV10's lattice. HSE06+D3(BJ) (510 eV) gives single points on r²SCAN+rVV10's structures. In the DFT code each final energy had a search for lower electronic states with collinear spins, which doesn't try every magnetic order. There is no spin–orbit, zero-point or thermal term, and no vibrations were calculated. The free atom is in each method's lowest state, which needn't be the real atom's.", "search": "The learned potentials PET-MAD-S v1.6.0 and PET-OMat-S v1.0.0 (with D3) and a third one relaxed 406 random, grown and altered starts, some of them as deep as the lone adatom, and any that split or came within 4.3 Å of its periodic image was dropped. r²SCAN+rVV10 at 450 eV on a 1×1 k-mesh shifted off Γ began to relax 26 of their low structures, and went on with 8, of which 4 had the full settings. A potential also chose some of the relaxations' steps, but every structure here ends on DFT's own forces (at most 0.06 eV/Å, or 0.08 in the other relaxed methods).", "definitions": "A cluster is heaped if an atom sits on top of others, or stands over 1.2 Å above one and clearly further from the slab, so an upright one counts. Any other is called flat, and can be tilted, puckered or even three-dimensional. Either may be a saddle. One under which a bond of the slab has parted counts apart, as reacted. Reactions, alloying and defects weren't searched for. But for their difference, the energies are of the lower of flat and heaped, and a positive binding is a gain.", "known_errors": "This method missed our own marks against measurements. In r²SCAN+rVV10, dimers' binding on metals had a median error of 47% (0.09 eV; always guessing the measured median gives 34%), too strong in 6 of 14, with the right sign in 10 of 11 changes over 0.1 eV. Lone atoms' binding, nearly all on metals, had a median error of 26% (0.53 eV; always guessing the measured median gives 15%), too strong in 21 of 26, with the right sign in 48 of 62 changes over 0.1 eV. Whether the flat cluster of six is the lower gave the observed wetting in 50 of 59 pairs, and wrongly said 'wets' in 9 and 'does not wet' in 0, while guessing that metals alone are wetted gets 50. No nitride, silica or passivated face was among these. A search of twice the effort from another seed, on 25 random pairs of this sort, ended over 0.1 eV lower for 8 of 129 structures and as much higher for 1 (by at most 1.2 eV, or 11% of that one's binding against free atoms). It found 6 forms that the first hadn't, and missed 3. With a denser mesh (and a metal one layer thicker) or a wider sheet, the binding per atom of 12 clusters of four against free atoms moved by at most 0.09 eV (2%). Heaped less flat moved by at most 0.11 eV (10% of its mean size), but for one case whose new search missed the lowest heap, by 2.0 eV.", "doubts": ["Some of these results are doubtful; see the notes after them."], "note": "Its flat form's atoms differ in height by 1.3 Å, so that form isn't a level layer.", "energies_eV": {"heaped less flat, for the whole cluster (positive if flat is lower)": {"r²SCAN+rVV10": -0.2, "PBEsol": -0.2, "rev-vdW-DF2": -0.14, "HSE06+D3(BJ)": -0.07}, "binding per atom, against lone adatoms": {"r²SCAN+rVV10": 0.33, "PBEsol": 0.39, "rev-vdW-DF2": 0.29, "HSE06+D3(BJ)": 0.26}, "binding of the last atom, against a lone adatom": {"r²SCAN+rVV10": 0.66, "PBEsol": 0.77, "rev-vdW-DF2": 0.57, "HSE06+D3(BJ)": 0.52}, "energy per atom over the bulk metal": {"r²SCAN+rVV10": 2.59, "PBEsol": 2.66, "rev-vdW-DF2": 2.28}, "binding per atom, against free atoms": {"r²SCAN+rVV10": 1.14, "PBEsol": 1.15, "rev-vdW-DF2": 1.07, "HSE06+D3(BJ)": 1.23}}, "agreement_on_the_sign": {"heaped less flat, for the whole cluster (positive if flat is lower)": "all 4 methods agree", "binding per atom, against lone adatoms": "all 4 methods agree"}, "structures_in_r²SCAN+rVV10": {"surface_cell_ang": [[12.86, 0.0], [-2.05, 12.69]], "flat": {"shape": "a line", "raised_atoms": 0, "distances_between_neighbours_ang": [2.72], "each_atom's_nearest_in_the_slab_ang": ["H 2.67, H 2.75", "H 2.97, H 3.01, H 3.14, H 3.16"], "heights_over_the_clean_slab's_highest_atom_but_H_ang": [0.11, -1.15], "largest_move_of_a_slab_atom_but_H_ang": 0.49, "bader_charge_e": 0.17, "atoms'_Hirshfeld_moments_muB": [0.8, 0.8], "moment_of_the_cell_muB": 2.0, "highest_filled_and_lowest_empty_level_on_the_mesh_from_the_vacuum_eV": [-3.66, -2.8], "binding_within_the_cluster_lifted_off_and_frozen_eV": 1.63, "binding_of_that_frozen_cluster_to_the_slab_eV": 0.46, "distance_to_its_periodic_image_ang": 10.7, "atoms_from_its_middle_ang": ["Al 1.12 -0.44 0.63", "Al -1.12 0.44 -0.63"], "nearest_slab_atoms_ang": ["H -0.44 -2.42 -0.25", "H 1.85 2.18 0.27", "H -2.83 -1.68 0.65", "H 1.44 0.65 -2.45", "H -0.72 3.58 -0.63", "H 4.00 0.88 0.28", "H 0.46 -2.48 -1.79"]}, "heaped": {"shape": "a line", "raised_atoms": 1, "distances_between_neighbours_ang": [2.73], "each_atom's_nearest_in_the_slab_ang": ["H 2.72, H 2.91, H 3.05", "O 2.10"], "heights_over_the_clean_slab's_highest_atom_but_H_ang": [0.04, -1.74], "largest_move_of_a_slab_atom_but_H_ang": 0.52, "bader_charge_e": 0.31, "atoms'_Hirshfeld_moments_muB": [1.0, 0.5], "moment_of_the_cell_muB": 2.0, "highest_filled_and_lowest_empty_level_on_the_mesh_from_the_vacuum_eV": [-3.4, -2.67], "binding_within_the_cluster_lifted_off_and_frozen_eV": 1.63, "binding_of_that_frozen_cluster_to_the_slab_eV": 0.66, "distance_to_its_periodic_image_ang": 11.1, "atoms_from_its_middle_ang": ["Al -0.95 0.41 0.89", "Al 0.95 -0.41 -0.89"], "nearest_slab_atoms_ang": ["O -0.16 0.50 -2.41", "H -0.69 1.23 -2.04", "H 2.81 -1.90 -2.11", "H -2.40 -1.67 -0.09", "H 0.01 3.16 0.82", "H 1.96 1.91 0.77", "H -1.70 -1.94 -1.69", "H 0.41 -3.61 -0.35", "O 0.62 -1.26 -4.08", "H 3.32 0.84 1.14", "O 3.50 1.57 -1.84", "Si -0.25 0.08 -4.03"]}}, "states_in_HSE06+D3(BJ)": {"flat": {"moment_of_the_cell_muB": 2.0, "highest_filled_and_lowest_empty_level_on_the_mesh_from_the_vacuum_eV": [-3.79, -2.54]}, "heaped": {"moment_of_the_cell_muB": 2.0, "highest_filled_and_lowest_empty_level_on_the_mesh_from_the_vacuum_eV": [-3.48, -2.38]}, "clean slab": {"band_edges_from_the_vacuum_on_a_2x2_mesh_through_Gamma_eV": [-7.51, -0.78]}, "D3's_part_of_heaped_less_flat_which_can_jump_with_coordination_eV": 0.04}, "lone_adatom": {"binding_against_the_free_atom_eV": {"r²SCAN+rVV10": 0.81, "PBEsol": 0.76, "rev-vdW-DF2": 0.78, "HSE06+D3(BJ)": 0.97}, "in_r²SCAN+rVV10": {"each_atom's_nearest_in_the_slab_ang": ["O 2.15"], "heights_over_the_clean_slab's_highest_atom_but_H_ang": [-1.72], "largest_move_of_a_slab_atom_but_H_ang": 0.71, "bader_charge_e": 0.28, "atoms'_Hirshfeld_moments_muB": [0.6], "moment_of_the_cell_muB": 1.0, "highest_filled_and_lowest_empty_level_on_the_mesh_from_the_vacuum_eV": [-2.9, -1.49]}}, "free_atom's_unpaired_electrons": {"r²SCAN+rVV10": 1.0, "PBEsol": 1.0, "rev-vdW-DF2": 1.0, "HSE06+D3(BJ)": 1.0}, "bulk_metal_cohesive_energy_eV": {"r²SCAN+rVV10": 3.74, "PBEsol": 3.81, "rev-vdW-DF2": 3.35}, "clean_slab_in_r²SCAN+rVV10": {"band_edges_from_the_vacuum_on_a_2x2_mesh_through_Gamma_eV": [-6.86, -0.93]}, "notes_on_the_results": {"doubts": ["Under the lone adatom, a slab atom over 4.5 Å away moved by 0.6 Å, so its energy may include a change of the surface itself.", "The lone adatom lies 1.7 Å below the slab's highest atom but H, and so in the surface or a hollow of it.", "Under the flat cluster, a slab atom over 4.5 Å away moved by 0.5 Å, so its energy may include a change of the surface itself.", "An atom of the flat cluster lies 1.1 Å below the slab's highest atom but H, and so in the surface or a hollow of it.", "Under the heaped cluster, a slab atom over 4.5 Å away moved by 0.5 Å, so its energy may include a change of the surface itself.", "An atom of the heaped cluster lies 1.7 Å below the slab's highest atom but H, and so in the surface or a hollow of it.", "In r²SCAN+rVV10 the lone adatom has sunk into the surface, while 1 of the 2 atoms of the cluster that the energies use lies over 1.5 Å higher. So its bindings against lone adatoms include the cost of bringing those up, and don't say how atoms bind when they meet on top of the surface."]}, "run_times": ["relaxations with a learned potential, and not DFT, 6 runs (161 to 162 atoms): 1 to 12 s each on one shared H100.", "search for a cluster's structures on the learned potential PET-MAD-S v1.6.0, 2 runs (161 to 162 atoms): 859 to 1,088 s each on 8 vCPUs (AMD EPYC, Intel Xeon).", "search for a cluster's structures on the learned potential PET-OMat-S v1.0.0, 2 runs (161 to 162 atoms): 1,193 to 1,250 s each on 8 vCPUs (AMD EPYC, Intel Xeon).", "r²SCAN+rVV10 points of a first look at a cluster, in the DFT code, 10 runs (161 to 162 atoms): 12 to 17 s each on one H100.", "r²SCAN+rVV10 points of a first look at a cluster (first steps chosen on PET-MAD-S v1.6.0, corrected to them), in the DFT code, 10 runs (161 to 162 atoms): 22 to 44 s each on one H100.", "r²SCAN+rVV10 points of a first look at a cluster (first steps chosen on PET-OMat-S v1.0.0, corrected to them), in the DFT code, 14 runs (161 to 162 atoms): 18 to 31 s each on one H100.", "r²SCAN+rVV10 points that relax a cluster, in the DFT code, 9 runs (161 to 162 atoms): 14 to 38 s each on one H100.", "r²SCAN+rVV10 points that relax a cluster (first steps chosen on PET-MAD-S v1.6.0, corrected to them), in the DFT code, 3 runs (161 to 162 atoms): 64 to 68 s each on one H100.", "r²SCAN+rVV10 points that relax a cluster, with the search for lower states, in the DFT code, 4 runs (162 atoms): 27 to 39 s each on one H100.", "search for a cluster's structures at the lone adatom's depth, on the learned potential PET-MAD-S v1.6.0, 3 runs (162 atoms): 316 to 640 s each on 16 vCPUs (AMD EPYC, Intel Xeon).", "search for a cluster's structures at the lone adatom's depth, on the learned potential PET-OMat-S v1.0.0, 3 runs (162 atoms): 379 to 561 s each on 16 vCPUs (AMD EPYC, Intel Xeon).", "PBEsol points that relax a cluster, with the search for lower states, in the DFT code, 2 runs (162 atoms): 37 to 39 s each on one H100.", "rev-vdW-DF2 points that relax a cluster, with the search for lower states, in the DFT code, 2 runs (162 atoms): 34 to 35 s each on one H100.", "HSE06+D3(BJ) single point of a cluster on its slab, with the search for lower states, in the DFT code, 3 runs (161 to 162 atoms): 61 to 113 s each on one H100.", "r²SCAN+rVV10 single points of a cluster lifted off its slab, with the search for lower states, in the DFT code, 2 runs (2 atoms): 13 to 14 s each on one H100.", "r²SCAN+rVV10 relaxation of a clean slab (160 atoms): 491 s on 16 vCPUs (Intel Xeon).", "test of whether clusters break a slab's bonds, on the learned potential PET-MAD-S v1.6.0 (164 atoms): 319 s on 4 vCPUs (AMD EPYC).", "test of whether clusters break a slab's bonds, on the learned potential PET-OMat-S v1.0.0 (164 atoms): 461 s on 4 vCPUs (AMD EPYC).", "drawing of a cluster's random starts, 14 runs (161 to 166 atoms): 2 to 4 s each on 4 vCPUs (AMD EPYC, Intel Xeon).", "r²SCAN+rVV10 points that relax a cluster, with the search for lower states (first steps chosen on PET-MAD-S v1.6.0, corrected to them), in the DFT code (161 atoms): 31 s on one H100.", "PBEsol relaxation of a clean slab, 2 runs (160 atoms): 266 to 339 s each on 16 vCPUs (Intel Xeon).", "PBEsol points that relax a cluster, with the search for lower states (first steps chosen on PET-MAD-S v1.6.0, corrected to them), in the DFT code (161 atoms): 57 s on one H100.", "rev-vdW-DF2 relaxation of a clean slab, 2 runs (160 atoms): 228 to 1,029 s each on 16 vCPUs (AMD EPYC, Intel Xeon).", "rev-vdW-DF2 points that relax a cluster, with the search for lower states (first steps chosen on PET-MAD-S v1.6.0, corrected to them), in the DFT code (161 atoms): 72 s on one H100.", "r²SCAN+rVV10 single point of a clean slab, with the search for lower states, in the DFT code (160 atoms): 132 s on 16 vCPUs (AMD EPYC).", "r²SCAN+rVV10 states of a free atom in the DFT code (1 atoms): 332 s on 8 vCPUs (AMD EPYC).", "r²SCAN+rVV10 relaxation of a bulk metal in the DFT code (1 atoms): 8 s on 8 vCPUs (AMD EPYC).", "r²SCAN+rVV10 single point of a clean slab, for its band edges, in the DFT code (160 atoms): 9 s on one H200.", "PBEsol single point of a clean slab, with the search for lower states, in the DFT code (160 atoms): 150 s on 16 vCPUs (AMD EPYC).", "PBEsol states of a free atom in the DFT code (1 atoms): 78 s on 8 vCPUs (AMD EPYC).", "PBEsol relaxation of a bulk metal in the DFT code (1 atoms): 6 s on 8 vCPUs (AMD EPYC).", "rev-vdW-DF2 single point of a clean slab, with the search for lower states, in the DFT code (160 atoms): 121 s on 16 vCPUs (AMD EPYC).", "rev-vdW-DF2 states of a free atom in the DFT code (1 atoms): 164 s on 8 vCPUs (AMD EPYC).", "rev-vdW-DF2 relaxation of a bulk metal in the DFT code (1 atoms): 9 s on 8 vCPUs (AMD EPYC).", "HSE06+D3(BJ) single point of a clean slab, with the search for lower states, in the DFT code (160 atoms): 59 s on one H200.", "HSE06+D3(BJ) states of a free atom in the DFT code (1 atoms): 80 s on 8 vCPUs (AMD EPYC).", "HSE06+D3(BJ) single point of a clean slab, for its band edges, in the DFT code (160 atoms): 12 s on one H200."]}